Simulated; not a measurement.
{"material": "R-3m LaCuO₂(01-12) on P-4m2 AlGaAs₂(001) [zincblende (100)]", "family": "junctions of semiconductors and insulators", "design": {"substrate": "AlGaAs2", "film": "LaCuO2", "fit": 1}, "method": "One abrupt interface between two stoichiometric slabs in vacuum, at 0 K, with the film strained to the substrate. Indices are on the axes of each space group's standard setting. Each crystal was relaxed beforehand in r²SCAN+rVV10 in VASP. The learned potential PET-MAD ranked its faces and endings, and with D3 chose the arrangement, and but for magnetic metals and some other magnets set the film's thinning and inner displacements and each slab's far face, which DFT holds as they are. r²SCAN+rVV10 in our DFT code (PAW, 480 eV, dipole correction) relaxed up to 6 Å on each side of the interface, and the same atoms of each slab alone, for up to three pairs of endings. The values are those of the pair with the highest work of separation less the cost of its two cuts, which is the potential's less what the bare slabs gain in DFT. Band edges are those of the unstrained bulk crystals in HSE06, plus any spin–orbit shift from r²SCAN in VASP, lined up by the atoms' potentials in each slab's middle, and followed to the interface along any field there.", "check_against_measurements": {"summary": "The valence offsets were compared with published measurements on 103 pairs, whatever face was measured, and the conduction offsets on 40, many of them derived from measured gaps. They were 0.91 and 0.93 eV off (root mean square). Half of the valence offsets were within 0.38 eV, but 19 missed by over 1 eV, and the worst by 3.9 eV. Sorted afterwards, those with a face that is said to be made neutral by a partly filled plane, or with a warning of a field, did no better than predicting no change, and those with a gap of over 6 eV were about 1.2 eV off. The work and the dipole are unchecked. About a fifth of the library was added after this comparison: most of its magnets, ordered alloys and semimetals, every crystal of over 24 atoms, and those with Pr, Nd or a noble gas.", "properties": {"valence offset": {"bar": "missed, with a mean error in a change of 0.92 eV, against a bar of 0.35 and 1.76 for predicting no change", "least_change_taken_as_resolved": "0.95 eV"}, "conduction offset": {"bar": "missed, with a mean error in a change of 0.70 eV, against a bar of 0.35 and 1.42 for predicting no change", "least_change_taken_as_resolved": "0.95 eV"}}}, "warnings": ["Under this face, AlGaAs₂'s ordered cell has planes with unlike shares of Ga and Al, where a random alloy's are alike. So its bare levels and the values belong to this ordering and ending, and needn't be the alloy's.", "AlGaAs₂ is a small ordered cell, which stands for a crystal whose mixed atoms are usually disordered. Its gap and band edges may differ from a random one's by a few tenths of an eV.", "Nothing tests how far the two crystals would react in time, or whether this interface could be grown. Other faces, endings or oxygen contents can give very different values."], "caution": "Some of these results are doubtful; see the notes after them.", "substrate": {"formula": "AlGaAs2", "space_group": "P-4m2", "lattice_lengths_A": [3.996, 3.996, 5.672], "face": "(001)", "cells_in_the_ending": 2, "outer_planes_before_relaxing": "Ga, As₂ at 1.4 Å, Al₂ at 2.8 Å", "on_the_relaxed_bare_face": "each element's outermost atom lies at a depth of 0.0 Å for Ga, 0.1 Å for As and 1.6 Å for Al", "hse06_gap_eV": 1.75, "r2scan_rvv10_gap_without_spin_orbit_coupling_eV": 1.46, "spin_orbit_coupling_included": true, "bare_ionisation_energy_eV": 5.21, "bare_electron_affinity_eV": 3.46}, "film": {"formula": "LaCuO2", "space_group": "R-3m", "lattice_lengths_A": [3.832, 3.832, 16.906], "face": "(01-12)", "cells_in_the_ending": 1, "outer_planes_before_relaxing": "O, LaCu at 0.7 Å, O at 1.3 Å", "on_the_relaxed_bare_face": "each element's outermost atom lies at a depth of 0.0 Å for O, 0.5 Å for La and 0.6 Å for Cu", "note": "The lattice lengths are the unstrained crystal's, and the bare levels the strained film's.", "hse06_gap_eV": 3.82, "r2scan_rvv10_gap_without_spin_orbit_coupling_eV": 2.72, "spin_orbit_coupling_included": true, "bare_ionisation_energy_eV": 5.28, "bare_electron_affinity_eV": 1.47}, "fit": "4 cells of LaCuO₂(01-12) on 6 of AlGaAs₂(001), with [2-1-10] along [010], in 95.8 Å² and 192 atoms; the film is strained by +4.3% and −1.0% in the plane and −1.2% along its normal", "values": {"valence_offset_eV": -1.37, "conduction_offset_eV": 0.69, "work_of_separation_J_per_m2": 0.73, "shortest_distance_across_A": 1.88, "interface_dipole_eV": -1.3, "alignment": "straddling (type I), with the lower conduction edge in AlGaAs₂ and the higher valence edge in AlGaAs₂"}, "standard_errors": {}, "definitions": {"valence_offset_eV": "The film's valence edge less the substrate's.", "conduction_offset_eV": "The film's conduction edge less the substrate's.", "work_of_separation_J_per_m2": "The energy to part the interface into two relaxed slabs, with the film still strained.", "shortest_distance_across_A": "The shortest distance between an atom of the substrate and one of the film.", "interface_dipole_eV": "How far joining raises the film's levels against the substrate's, from where a common vacuum level puts them."}, "search": ["the learned potential PET-MAD, with D3's dispersion, relaxed 32 placings, and has a work of separation of 0.73 J/m² for this one", "AlGaAs₂(001) is made neutral by a partly filled outer plane, and ends, before relaxing and in 2 cells of its face, in Ga, As₂ at 1.4 Å, Al₂ at 2.8 Å", "LaCuO₂ ends, before relaxing and in one cell of its face, in O, LaCu at 0.7 Å, O at 1.3 Å", "AlGaAs₂'s indices are on its ordered cell's axes, and its (001) is the (100) face of its parent zincblende"], "other_endings": [], "bonding": "shortest distance across 1.88 Å (O–Ga, the film's atom first); contacts within 1.17 times their covalent radii and 0.7 Å of both atoms' shortest: O–Ga 1.0 per nm² at 1.88 Å, Cu–Ga 2.1 per nm² at 2.61–2.66 Å, La–As 5.2 per nm² at 3.13–3.56 Å, La–Ga 1.0 per nm² at 3.53 Å", "structure": {"cell_A": [[0.0, 7.992, 0.0], [-11.988, -3.996, 0.0], [0.0, 0.0, 51.84]], "symbols": "Ga As As Al Al As As Ga Ga As As Al Al As As Ga Ga As As Al Al As As Ga Ga As As Al Al As As Ga Ga As As Al Al As As Ga Ga As As Al Al As As Ga Ga As As Al Al As As Ga Ga As As Al Al As As Ga Ga As As Al Al As As Ga Ga As As Al Al As As Ga Ga As As Al Al As As Ga Ga As As Al Al As As Ga O La Cu O O La Cu O O La Cu O O La Cu O O La Cu O O La Cu O O La Cu O O La Cu O O La Cu O O La Cu O O La Cu O O La Cu O O La Cu O O La Cu O O La Cu O O La Cu O O La Cu O O La Cu O O La Cu O O La Cu O O La Cu O O La Cu O O La Cu O O La Cu O", "substrate_atoms": 96, "positions_from_the_learned_potential_A": [[-7.99, -0.0, 6.65], [-7.99, -2.28, 6.7], [-7.99, 2.28, 6.69], [-9.99, -2.0, 8.19], [-9.99, 1.99, 8.19], [-5.99, 3.99, 9.63], [-10.0, 3.99, 9.63], [-7.99, 0.0, 11.04], [-7.99, 4.0, 11.04], [-7.99, -2.0, 12.46], [-7.99, 2.0, 12.46], [-9.99, -2.0, 13.88], [-9.99, 2.0, 13.88], [-5.99, 4.0, 15.29], [-9.99, 4.0, 15.29], [-7.99, 0.0, 16.71], [-7.99, 4.0, 16.71], [-7.99, -2.0, 18.13], [-7.99, 2.0, 18.13], [-9.99, -2.0, 19.55], [-9.99, 2.0, 19.55], [-5.99, 4.0, 20.96], [-9.99, 4.0, 20.96], [-7.99, -0.0, 22.41], [-8.0, 3.99, 22.4], [-8.01, -2.01, 23.83], [-8.01, 2.0, 23.83], [-10.01, -2.0, 25.25], [-10.05, 1.98, 25.21], [-5.7, 3.96, 26.72], [-10.23, 3.98, 26.62], [-7.95, 3.51, 27.24], [-0.0, 7.99, 6.65], [-11.99, 1.71, 6.7], [-0.0, 2.28, 6.69], [-2.0, 5.99, 8.19], [-2.0, 1.99, 8.19], [-9.98, -0.0, 9.63], [-2.0, 3.99, 9.63], [0.0, 0.0, 11.04], [0.0, 4.0, 11.04], [0.0, 5.99, 12.46], [0.0, 2.0, 12.46], [-2.0, 5.99, 13.88], [-2.0, 2.0, 13.88], [-9.99, 0.0, 15.29], [-2.0, 4.0, 15.29], [0.0, 0.0, 16.71], [0.0, 4.0, 16.71], [0.0, 5.99, 18.13], [0.0, 2.0, 18.13], [-2.0, 5.99, 19.55], [-2.0, 2.0, 19.55], [-9.99, 0.0, 20.96], [-2.0, 4.0, 20.96], [-11.98, -3.98, 22.37], [-11.98, -0.0, 22.35], [-11.98, 1.99, 23.73], [-11.95, -1.97, 23.76], [-1.91, 6.01, 25.18], [-1.91, 2.05, 25.2], [-9.91, 0.01, 26.68], [-2.28, 4.04, 26.57], [-0.16, 4.13, 27.65], [-4.0, 4.0, 6.65], [-4.0, 1.71, 6.7], [-4.0, 6.28, 6.69], [-6.0, 2.0, 8.19], [-5.99, 5.99, 8.19], [-1.99, -0.0, 9.63], [-6.0, -0.0, 9.63], [-4.0, 4.0, 11.04], [-4.0, 0.0, 11.04], [-4.0, 2.0, 12.46], [-4.0, 5.99, 12.46], [-5.99, 2.0, 13.88], [-5.99, 5.99, 13.88], [-2.0, 0.0, 15.29], [-5.99, 0.0, 15.29], [-4.0, 4.0, 16.71], [-4.0, 0.0, 16.71], [-4.0, 2.0, 18.13], [-4.0, 5.99, 18.13], [-5.99, 2.0, 19.55], [-5.99, 5.99, 19.55], [-2.0, 0.0, 20.96], [-5.99, 0.0, 20.96], [-4.0, 4.01, 22.41], [-4.0, -0.0, 22.36], [-3.98, 1.96, 23.83], [-4.02, 6.04, 23.86], [-6.02, 1.99, 25.26], [-6.07, 5.95, 25.31], [-1.7, 0.03, 26.64], [-6.18, -0.01, 26.8], [-3.96, -0.0, 26.1], [-10.88, 4.19, 45.19], [-9.74, 2.2, 44.75], [-0.59, 0.2, 44.64], [-2.32, 4.2, 44.16], [-9.74, 2.2, 42.42], [-2.4, 0.2, 41.78], [-11.42, 2.2, 41.78], [-1.11, 6.19, 41.14], [-2.49, 0.19, 39.37], [-1.18, 6.2, 38.73], [-10.17, 4.2, 38.73], [-11.86, 0.22, 38.1], [-1.29, 6.19, 36.31], [-11.97, -3.79, 35.68], [-2.98, 6.2, 35.68], [-10.66, 2.22, 35.05], [-0.05, 0.24, 33.27], [-10.75, 2.2, 32.64], [-1.75, 0.21, 32.68], [-3.46, 4.17, 31.98], [-10.71, 2.08, 30.23], [-3.36, 0.14, 29.63], [-0.41, 5.81, 29.61], [-2.17, 6.05, 29.47], [-4.89, 4.19, 45.19], [-3.75, 2.2, 44.75], [-6.58, 4.2, 44.64], [-8.31, 0.2, 44.16], [-3.74, 2.2, 42.42], [-8.39, 4.2, 41.78], [-5.43, 2.2, 41.78], [-7.11, 2.2, 41.14], [-8.49, 4.19, 39.37], [-7.17, 2.21, 38.73], [-4.18, 4.2, 38.73], [-5.86, 0.22, 38.1], [-7.29, 2.19, 36.31], [-5.97, 4.2, 35.68], [-8.97, 2.2, 35.68], [-4.66, 2.22, 35.05], [-6.09, 4.19, 33.27], [-4.73, 2.18, 32.6], [-7.77, 4.22, 32.63], [-9.38, 0.23, 32.09], [-4.88, 2.08, 30.25], [-9.72, 4.35, 29.71], [-6.53, 2.32, 29.62], [-8.17, 2.56, 28.85], [-10.88, 0.2, 45.19], [-9.74, -1.8, 44.75], [-0.59, 4.2, 44.64], [-2.32, 0.2, 44.16], [-9.74, -1.8, 42.42], [-2.4, 4.2, 41.78], [-11.42, -1.79, 41.78], [-1.11, 2.2, 41.14], [-2.49, 4.19, 39.37], [-1.18, 2.21, 38.73], [-10.17, 0.21, 38.73], [-11.86, -3.77, 38.1], [-1.29, 2.19, 36.31], [-11.97, 0.21, 35.68], [-2.98, 2.2, 35.68], [-10.66, -1.77, 35.05], [-0.09, 4.23, 33.27], [-10.76, -1.73, 32.67], [-1.78, 4.2, 32.63], [-3.41, 0.17, 32.0], [-10.8, -1.53, 30.26], [-3.54, 4.16, 29.55], [-0.51, 2.57, 29.67], [-2.23, 2.21, 29.48], [-4.89, 0.2, 45.19], [-3.75, 6.2, 44.75], [-6.58, 0.2, 44.64], [-8.31, 4.2, 44.16], [-3.74, 6.2, 42.42], [-8.39, 0.2, 41.78], [-5.43, -1.79, 41.78], [-7.11, -1.8, 41.14], [-8.49, 0.19, 39.37], [-7.17, -1.79, 38.73], [-4.18, 0.21, 38.73], [-5.86, 4.22, 38.1], [-7.29, -1.81, 36.31], [-5.97, 0.21, 35.68], [-8.97, -1.79, 35.68], [-4.66, 6.22, 35.05], [-6.02, 0.2, 33.29], [-4.74, 6.17, 32.6], [-7.71, 0.22, 32.7], [-9.48, 4.24, 32.03], [-4.82, 6.21, 30.22], [-9.16, 0.21, 29.7], [-6.54, -1.87, 29.75], [-8.27, -1.93, 29.31]], "relaxed_positions_A": [[-7.99, -0.0, 6.65], [-7.99, -2.28, 6.7], [-7.99, 2.28, 6.69], [-9.99, -2.0, 8.19], [-9.99, 1.99, 8.19], [-5.99, 3.99, 9.63], [-10.0, 3.99, 9.63], [-7.99, 0.0, 11.04], [-7.99, 4.0, 11.04], [-7.99, -2.0, 12.46], [-7.99, 2.0, 12.46], [-9.99, -2.0, 13.88], [-9.99, 2.0, 13.88], [-5.99, 4.0, 15.29], [-9.99, 4.0, 15.29], [-7.99, 0.0, 16.71], [-7.99, 4.0, 16.71], [-7.99, -2.0, 18.13], [-7.99, 2.0, 18.13], [-9.99, -2.0, 19.55], [-9.99, 2.0, 19.55], [-5.99, 4.0, 20.96], [-9.99, 4.0, 20.96], [-7.99, -0.01, 22.4], [-8.0, 3.99, 22.41], [-8.01, -2.0, 23.83], [-8.01, 1.98, 23.83], [-10.02, -2.0, 25.27], [-10.06, 1.98, 25.23], [-5.72, 3.95, 26.74], [-10.22, 3.98, 26.64], [-7.95, 3.52, 27.31], [-0.0, 7.99, 6.65], [-11.99, 1.71, 6.7], [-0.0, 2.28, 6.69], [-2.0, 5.99, 8.19], [-2.0, 1.99, 8.19], [-9.98, -0.0, 9.63], [-2.0, 3.99, 9.63], [0.0, 0.0, 11.04], [0.0, 4.0, 11.04], [0.0, 5.99, 12.46], [0.0, 2.0, 12.46], [-2.0, 5.99, 13.88], [-2.0, 2.0, 13.88], [-9.99, 0.0, 15.29], [-2.0, 4.0, 15.29], [0.0, 0.0, 16.71], [0.0, 4.0, 16.71], [0.0, 5.99, 18.13], [0.0, 2.0, 18.13], [-2.0, 5.99, 19.55], [-2.0, 2.0, 19.55], [-9.99, 0.0, 20.96], [-2.0, 4.0, 20.96], [-11.98, -3.97, 22.37], [-11.98, 0.0, 22.35], [-11.98, 2.0, 23.72], [-11.96, -1.97, 23.76], [-1.92, 6.02, 25.18], [-1.92, 2.04, 25.2], [-9.95, 0.02, 26.72], [-2.29, 4.05, 26.57], [-0.2, 4.1, 27.66], [-4.0, 4.0, 6.65], [-4.0, 1.71, 6.7], [-4.0, 6.28, 6.69], [-6.0, 2.0, 8.19], [-5.99, 5.99, 8.19], [-1.99, -0.0, 9.63], [-6.0, -0.0, 9.63], [-4.0, 4.0, 11.04], [-4.0, 0.0, 11.04], [-4.0, 2.0, 12.46], [-4.0, 5.99, 12.46], [-5.99, 2.0, 13.88], [-5.99, 5.99, 13.88], [-2.0, 0.0, 15.29], [-5.99, 0.0, 15.29], [-4.0, 4.0, 16.71], [-4.0, 0.0, 16.71], [-4.0, 2.0, 18.13], [-4.0, 5.99, 18.13], [-5.99, 2.0, 19.55], [-5.99, 5.99, 19.55], [-2.0, 0.0, 20.96], [-5.99, 0.0, 20.96], [-4.0, 4.01, 22.39], [-4.0, -0.0, 22.37], [-3.99, 1.98, 23.81], [-4.03, 6.03, 23.84], [-6.01, 1.99, 25.26], [-6.06, 5.95, 25.31], [-1.71, 0.03, 26.67], [-6.19, -0.01, 26.82], [-3.97, -0.0, 26.2], [-10.81, 4.17, 45.26], [-9.67, 2.18, 44.81], [-0.52, 0.18, 44.71], [-2.25, 4.18, 44.23], [-9.67, 2.18, 42.49], [-2.33, 0.18, 41.85], [-11.35, 2.18, 41.84], [-1.04, 6.17, 41.21], [-2.42, 0.17, 39.43], [-1.11, 6.18, 38.8], [-10.1, 4.18, 38.8], [-11.79, 0.2, 38.17], [-1.22, 6.16, 36.38], [-11.89, -3.81, 35.75], [-2.91, 6.18, 35.75], [-10.59, 2.2, 35.11], [-0.02, 0.22, 33.32], [-10.71, 2.18, 32.71], [-1.69, 0.19, 32.69], [-3.4, 4.16, 32.0], [-10.73, 2.04, 30.27], [-3.39, 0.13, 29.68], [-0.43, 5.82, 29.67], [-2.17, 6.05, 29.45], [-4.82, 4.17, 45.26], [-3.68, 2.18, 44.81], [-6.51, 4.18, 44.71], [-8.24, 0.18, 44.23], [-3.67, 2.18, 42.49], [-8.32, 4.17, 41.85], [-5.36, 2.18, 41.84], [-7.04, 2.18, 41.21], [-8.42, 4.17, 39.43], [-7.1, 2.18, 38.8], [-4.11, 4.18, 38.8], [-5.79, 0.2, 38.17], [-7.22, 2.17, 36.38], [-5.9, 4.18, 35.75], [-8.9, 2.18, 35.75], [-4.59, 2.2, 35.11], [-6.05, 4.17, 33.32], [-4.69, 2.18, 32.66], [-7.72, 4.19, 32.67], [-9.33, 0.22, 32.13], [-4.89, 2.08, 30.29], [-9.73, 4.33, 29.76], [-6.54, 2.31, 29.67], [-8.17, 2.55, 28.9], [-10.81, 0.17, 45.26], [-9.67, -1.82, 44.81], [-0.52, 4.18, 44.71], [-2.25, 0.18, 44.23], [-9.67, -1.82, 42.49], [-2.33, 4.17, 41.85], [-11.35, -1.82, 41.84], [-1.04, 2.18, 41.21], [-2.42, 4.17, 39.43], [-1.11, 2.18, 38.8], [-10.1, 0.18, 38.8], [-11.79, -3.79, 38.17], [-1.22, 2.17, 36.38], [-11.89, 0.19, 35.75], [-2.91, 2.18, 35.75], [-10.59, -1.8, 35.11], [-0.05, 4.2, 33.32], [-10.69, -1.74, 32.74], [-1.72, 4.18, 32.64], [-3.35, 0.16, 32.03], [-10.82, -1.53, 30.3], [-3.56, 4.15, 29.57], [-0.53, 2.53, 29.72], [-2.23, 2.2, 29.45], [-4.82, 0.17, 45.26], [-3.68, 6.17, 44.81], [-6.51, 0.18, 44.71], [-8.24, 4.18, 44.23], [-3.67, 6.17, 42.49], [-8.32, 0.18, 41.85], [-5.36, -1.82, 41.84], [-7.04, -1.82, 41.21], [-8.42, 0.17, 39.43], [-7.1, -1.81, 38.8], [-4.11, 0.18, 38.8], [-5.79, 4.2, 38.17], [-7.22, -1.83, 36.38], [-5.9, 0.19, 35.75], [-8.9, -1.81, 35.75], [-4.59, 6.2, 35.11], [-5.98, 0.17, 33.34], [-4.69, 6.15, 32.66], [-7.66, 0.2, 32.75], [-9.43, 4.21, 32.06], [-4.83, 6.2, 30.27], [-9.15, 0.2, 29.75], [-6.55, -1.9, 29.82], [-8.27, -1.97, 29.34]], "largest_force_eV_per_A": 0.066}, "notes_on_the_results": {"known_limit": "Our DFT code often warns that a k-mesh, which is shifted off Γ, lacks the crystal's symmetry. For 107 bulk crystals with that warning, the HSE06 gaps were within 0.1 eV of VASP's. Its effect on the slabs is untested. ", "warnings": ["AlGaAs₂'s bare levels, and so the dipole, are those of its partly filled plane, and may be far from a real surface's. So may the line-up, where the crystals hardly bond.", "The joined cell has rearranged, moving an atom of Ga in AlGaAs₂ by 1.9 Å, and another search could end elsewhere.", "Alone, the slab of AlGaAs₂ has rearranged, moving an atom of Ga by 1.2 Å. Its bare levels are that slab's, and the work is measured against it."]}, "run_times": ["structure search with the learned potential PET-MAD and D3 (192 atoms): 343 s on 16 vCPUs (AMD EPYC).", "r²SCAN+rVV10 potentials and edges of a bulk crystal in our DFT code, 2 runs (4 atoms): 7 to 9 s each on 16 vCPUs (Intel Xeon).", "HSE06 band edges of a bulk crystal in our DFT code, 2 runs (4 atoms): 7 to 9 s each on 16 vCPUs (AMD EPYC).", "r²SCAN+rVV10 relaxation of a slab in our DFT code, 3 runs (96 to 192 atoms): 108 to 875 s each on 16 vCPUs (AMD EPYC).", "r²SCAN+rVV10 single point of a slab in our DFT code, 3 runs (96 to 192 atoms): 103 to 317 s each on 16 vCPUs (AMD EPYC)."]}